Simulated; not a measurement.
{"series": "Pairs of S on a site of C with a defect on a site of C in diamond, at the charge -1", "what_changes": "the partner", "about": "These values are gathered from the members' own records, and the series may have further members that aren't given here. A pair of members is compared in the methods that have both. The methods disagree on it if two put it in opposite orders, each by more than any stated margin, and it's otherwise too close to tell if one is within that margin. Signs are counted likewise. A percentage is null where the mean size is within the margin. Agreement between methods doesn't show that they're right.", "quantities": [{"quantity": "the relaxation volume with the Fermi level tied to the valence band's edge, in Å³", "methods_and_checks": ["Plane-wave PAW DFT, from supercells' stresses, with each method on its own lattice. Against measurements, and as a share of their mean size, HSE06 missed the volumes of 12 dopants in Si, Ge, GaAs and diamond by 20% on average, the pressure shifts of 16 levels in Si, Ge, GaAs and InP by 19%, and the traceless dipoles of 6 defects in Si and diamond by 26%, with every clear sign right. Most of those levels' shifts are largely the band's own. No other host was checked, and so no oxide or nitride."], "members": [{"member": "Al on a site of C", "HSE06": 18.7, "DD-r²SCAN": 18.9, "r²SCAN": 19.3}, {"member": "B on a site of C", "HSE06": 10.1, "DD-r²SCAN": 10.2, "r²SCAN": 10.4}, {"member": "Be on a site of C", "HSE06": 11.0, "DD-r²SCAN": 11.1, "r²SCAN": 11.5}, {"member": "a vacancy of C", "HSE06": 2.7, "DD-r²SCAN": 2.8, "r²SCAN": 3.0}], "agreement": {"margin": 0.7, "all methods": {"on_each_member's_sign": {"agree": 4, "disagree": 0}, "on_each_pair's_order": {"agree": 6, "disagree": 0}}, "DD-r²SCAN against HSE06": {"on_each_member's_sign": {"agree": 4, "disagree": 0}, "on_each_pair's_order": {"agree": 6, "disagree": 0}, "mean_difference": 0.125, "mean_absolute_difference_as_percent_of_the_mean_size": 1.2, "mean_absolute_difference_in_changes_between_members_as_percent_of_their_mean_size": 0.6}, "r²SCAN against HSE06": {"on_each_member's_sign": {"agree": 4, "disagree": 0}, "on_each_pair's_order": {"agree": 6, "disagree": 0}, "mean_difference": 0.425, "mean_absolute_difference_as_percent_of_the_mean_size": 4.0, "mean_absolute_difference_in_changes_between_members_as_percent_of_their_mean_size": 2.2}}}]}